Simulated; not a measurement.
{"material": "amorphous Si₁₈Ge₁₇S₆₅", "family": "chalcogenide glasses", "design": {"Ge": 17, "As": 0, "Sb": 0, "Si": 18, "Ga": 0, "chalcogens": {"S": 100}}, "nominal_atomic_percent": {"Si": 18, "Ge": 17, "S": 65.0}, "method": "One small cell of this glass, which a learned potential quenched from the melt. r²SCAN-D3 in the DFT code relaxed the atoms without spin, in a cell whose volume the potential had set, and HSE06 was run on the result. A gap lies between a cell's highest filled and lowest empty levels at Γ. The gap without tail states leaves about four orbitals per hundred atoms out of each band. The formation energy is from the elements' crystals, with no correction. The quench is many orders of magnitude faster than any real melt's, and the glass has no hydrogen or pores, so a deposited film may be denser or lighter. This composition may crystallise or unmix when it is really melted. In tests r²SCAN-D3 lowered the potential's resting cells by 20 to 75 meV/atom, so the potential's structures are approximate.", "check_against_measurements": "None of these values has been checked against measurements.", "atoms_in_the_cell": {"Ge": 14, "S": 52, "Si": 14}, "shows_crystalline_order": false, "formation_energy_ev_per_atom": -0.484, "r2scan_gap_ev": 0.877, "r2scan_gap_without_tail_states_ev": 2.402, "hse06_gap_ev": 1.442, "hse06_gap_without_tail_states_ev": 3.122, "relaxation": {"converged": true, "steps": 24, "energy_change_ev": -1.462, "largest_force_left_ev_per_angstrom": 0.037}, "structure_from_the_learned_potential": {"cubic_cell_side_angstrom": 13.517, "positions_angstrom": {"Ge": [[6.788, 1.622, 0.038], [2.803, 5.984, 1.152], [8.189, 2.576, 3.568], [10.257, 0.112, 12.563], [4.526, 10.359, 11.543], [3.075, 9.314, 0.42], [3.879, 9.997, 4.172], [1.009, 3.236, 3.357], [11.13, 2.915, 2.171], [7.8, 2.273, 7.032], [11.507, 0.732, 1.043], [8.716, 0.729, 9.396], [0.19, 11.19, 6.497], [9.371, 4.453, 8.756]], "S": [[9.902, 8.548, 6.844], [2.598, 10.957, 12.481], [11.848, 12.664, 11.296], [13.269, 0.997, 7.612], [9.27, 1.738, 11.319], [5.202, 9.08, 13.278], [1.994, 3.158, 8.506], [4.608, 1.058, 0.732], [6.216, 7.582, 7.462], [7.325, 9.245, 10.217], [4.436, 3.282, 3.258], [4.825, 6.512, 1.926], [6.674, 1.323, 8.735], [0.469, 12.366, 4.63], [1.959, 5.729, 3.301], [7.728, 4.457, 7.083], [11.325, 12.304, 2.217], [9.742, 4.043, 0.745], [10.871, 9.276, 0.337], [3.924, 9.125, 9.724], [2.408, 9.755, 2.51], [12.785, 2.512, 10.772], [6.277, 3.882, 0.299], [11.84, 11.5, 7.664], [11.98, 8.303, 9.29], [5.876, 8.96, 4.138], [8.691, 10.034, 2.566], [4.833, 5.713, 5.449], [1.561, 0.27, 10.631], [8.942, 6.574, 9.655], [0.141, 0.771, 0.289], [9.83, 1.441, 7.577], [6.953, 1.542, 5.124], [4.115, 12.2, 4.534], [9.046, 12.041, 9.535], [2.786, 1.355, 5.645], [0.224, 3.754, 5.527], [6.08, 11.13, 7.865], [8.029, 7.03, 0.782], [8.055, 1.062, 1.962], [7.592, 4.741, 3.409], [5.816, 12.192, 11.21], [2.095, 11.805, 7.457], [10.309, 2.649, 4.254], [8.791, 12.023, 13.183], [1.843, 7.495, 13.39], [2.754, 3.982, 0.149], [3.159, 8.835, 5.961], [12.821, 4.326, 2.212], [13.383, 9.023, 6.148], [11.16, 5.315, 7.522], [10.41, 6.846, 2.935]], "Si": [[4.072, 5.357, 3.536], [5.003, 7.831, 5.724], [11.748, 9.375, 7.474], [4.481, 3.109, 1.103], [10.476, 7.122, 8.341], [7.085, 11.308, 9.753], [9.502, 8.293, 1.649], [1.178, 2.31, 6.706], [8.976, 5.558, 2.004], [0.682, 1.749, 9.384], [9.954, 11.037, 1.156], [2.346, 12.778, 5.576], [13.287, 0.651, 11.725], [5.797, 9.204, 8.738]]}}, "structure_relaxed_by_dft": {"cubic_cell_side_angstrom": 13.517, "positions_angstrom": {"Ge": [[7.288, 2.024, 0.204], [2.929, 5.859, 0.987], [8.523, 2.799, 3.753], [10.066, 13.444, 12.796], [3.936, 10.323, 11.63], [2.848, 9.206, 0.571], [3.724, 9.798, 4.277], [1.383, 3.026, 3.366], [11.429, 2.923, 2.124], [7.894, 2.657, 7.348], [11.523, 0.678, 1.096], [8.16, 0.741, 9.586], [13.32, 11.358, 5.711], [9.667, 4.77, 9.45]], "S": [[9.918, 8.148, 6.511], [2.029, 10.768, 12.717], [11.405, 12.75, 11.181], [13.192, 1.12, 7.464], [8.727, 1.592, 11.918], [4.938, 9.234, 13.339], [2.009, 3.027, 8.657], [5.203, 1.205, 0.133], [5.766, 7.405, 7.702], [6.799, 9.272, 10.362], [4.82, 3.158, 2.902], [4.956, 6.488, 1.734], [6.349, 1.618, 8.781], [0.545, 12.815, 4.189], [2.223, 5.439, 3.12], [8.034, 4.755, 7.508], [11.147, 12.579, 2.602], [10.113, 4.114, 0.734], [11.289, 9.514, 0.665], [3.408, 9.033, 9.872], [2.222, 9.234, 2.698], [12.709, 2.479, 10.803], [6.675, 4.133, 0.043], [11.391, 11.54, 6.781], [12.411, 8.642, 8.529], [5.743, 8.835, 4.299], [9.018, 9.932, 2.95], [4.972, 5.507, 5.338], [1.193, 13.465, 10.439], [9.43, 7.087, 9.84], [0.056, 0.459, 0.181], [9.696, 1.537, 8.27], [7.295, 1.82, 5.342], [4.06, 11.985, 4.489], [8.389, 12.096, 9.87], [3.011, 1.184, 5.932], [0.648, 3.78, 5.463], [5.562, 11.028, 7.892], [8.521, 7.159, 0.838], [8.258, 1.25, 2.06], [7.941, 4.914, 3.418], [5.044, 12.222, 11.164], [1.615, 11.543, 7.03], [10.687, 2.739, 4.229], [8.73, 11.868, 0.062], [1.786, 7.325, 13.373], [3.074, 3.955, 13.353], [2.925, 8.555, 5.97], [13.241, 4.082, 2.052], [12.965, 9.282, 5.026], [11.504, 5.245, 8.038], [10.916, 6.813, 3.01]], "Si": [[4.37, 5.203, 3.344], [4.82, 7.616, 5.799], [11.602, 9.378, 6.709], [4.851, 3.225, 0.748], [10.819, 7.208, 8.286], [6.426, 11.295, 9.826], [9.977, 8.341, 1.875], [1.321, 2.284, 6.752], [9.409, 5.644, 2.035], [0.525, 1.678, 9.335], [10.101, 11.072, 1.529], [2.288, 12.767, 5.438], [13.068, 0.537, 11.637], [5.288, 9.127, 8.843]]}}, "run_times": ["a learned potential's quench at 0.5 K/ps in LAMMPS, 4 melts to a run, 4 runs (400 atoms): 4,416 to 6,296 s each on 4 vCPUs (AMD EPYC, Intel Xeon).", "a learned potential's quench of 6 small cells in LAMMPS (80 atoms): 182 s on 4 vCPUs (AMD EPYC).", "r²SCAN-D3 relaxation, 6 runs (78 to 82 atoms): 107 to 211 s each on 16 vCPUs (AMD EPYC, Intel Xeon).", "r²SCAN-D3 single point, 6 runs (78 to 82 atoms): 7 to 20 s each on 16 vCPUs (AMD EPYC, Intel Xeon).", "HSE06 single point, 5 runs (78 to 82 atoms): 17 to 42 s each on 16 vCPUs (AMD EPYC, Intel Xeon).", "HSE06 single point (80 atoms): 193 s on 16 vCPUs (Intel Xeon)."]}